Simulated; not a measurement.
{"formula": "ReTc2Se4", "space_group": "P1", "property": "magnetic ground state among collinear orders", "method": {"name": "r²SCAN", "program": "dft", "known_error": "On metals with no moment on V to Ni or in an f shell in our tests, it told rightly whether a magnet has a net moment or is an antiferromagnet in 4 of 7, gave moments to 7 of 18 that have no magnetic order, and made weak magnets' moments several times too large. Its competing phases and elements may have used any of our builds. Put on one zero, their energies agreed within 0.13 meV per atom in nine of ten, but about one magnetic run in fifty ended in another state."}, "notes": ["The moments are spins alone, and a site's is that within a sphere whose radius is about 0.4 of its atom's shortest bond.", "A label such as Re1 counts that element's sites, in the structure's order.", "The values with spin–orbit coupling rest on a further run, with no atom moved and the spins started along c. All the others leave it out.", "The polarisation is averaged over about 0.1 eV."], "caution": "Some of these results are doubtful; see the notes after them.", "structure": {"cell": {"a": 6.68, "b": 6.683, "c": 6.706, "alpha": 93.46, "beta": 93.67, "gamma": 93.69}, "sites": [["Re", "1a", 0, 0, 0], ["Re", "1a", 0.1752, 0.6908, 0.1316], ["Tc", "1a", 0.214, 0.0364, 0.3465], ["Tc", "1a", 0.3075, 0.8657, 0.8231], ["Tc", "1a", 0.3479, 0.2123, 0.038], ["Tc", "1a", 0.5215, 0.9035, 0.17], ["Se", "1a", 0.0287, 0.3273, 0.215], ["Se", "1a", 0.1342, 0.1812, 0.7116], ["Se", "1a", 0.3878, 0.721, 0.4591], ["Se", "1a", 0.4852, 0.5767, 0.9596], ["Se", "1a", 0.5448, 0.2331, 0.3683], ["Se", "1a", 0.6373, 0.0792, 0.8559], ["Se", "1a", 0.8864, 0.824, 0.313], ["Se", "1a", 0.9738, 0.6677, 0.8015]], "relaxed_in": "r²SCAN", "starting_structure": "a guess, made by putting other elements into another crystal's structure, and relaxing or resizing it with learned potentials"}, "values": {"magnetic_order": "ferromagnetic", "kind_of_order_is_decided_in_this_method": true, "net_moment_μB_per_formula_unit": 0.99, "magnetisation_T": 0.078, "site_moments_μB": {"Re1": 0.12, "Re2": 0.12, "Tc1": 0.36, "Tc2": 0.31, "Tc3": 0.4, "Tc4": 0.39}, "spin_polarisation_at_fermi_level_percent": 30, "with_spin_orbit": {"sizes_of_spin_moments_μB": {"Tc": 0.35}, "net_spin_moment_μB_per_formula_unit": 0.96}, "without_it_on_the_same_k_points": {"sizes_of_spin_moments_μB": {"Tc": 0.37}, "net_spin_moment_μB_per_formula_unit": 0.99}, "list_of_orders": [{"order": "parallel spins", "energy_meV_per_magnetic_atom": 0}, {"order": "spins opposed in none of the Tc3–Tc4 pairs at 2.60 Å, none of the Tc2–Tc3 pairs at 4.70 Å, none of the Tc3–Tc4 pairs at 4.71 Å, none of the Tc2–Tc4 pairs at 4.71 Å, all of the Tc1–Tc4 pairs at 4.72 Å, none of the Tc1–Tc3 pairs at 4.73 Å and all of the Tc2–Tc4 pairs at 5.89 Å", "energy_meV_per_magnetic_atom": 4.9}, {"order": "spins opposed in none of the Tc3–Tc4 pairs at 2.60 Å, all of the Tc2–Tc3 pairs at 4.70 Å, all of the Tc3–Tc4 pairs at 4.71 Å, none of the Tc2–Tc4 pairs at 4.71 Å, none of the Tc1–Tc4 pairs at 4.72 Å, none of the Tc1–Tc3 pairs at 4.73 Å and none of the Tc2–Tc4 pairs at 5.89 Å", "energy_meV_per_magnetic_atom": 6.5}, {"order": "spins opposed in all of the Tc3–Tc4 pairs at 2.60 Å, none of the Tc2–Tc3 pairs at 4.70 Å, none of the Tc3–Tc4 pairs at 4.71 Å, none of the Tc2–Tc4 pairs at 4.71 Å and none at 5.89 Å (0.2 μB on only 3/4 of the Tc)", "energy_meV_per_magnetic_atom": 11.2}]}, "ground_state": {"method": "r²SCAN", "program": "dft", "energy_above_hull_meV_per_atom": 1}, "notes_on_the_results": {"notes": ["By their coarse meshes of k-points, the list's energies can be several meV off.", "DFT often gives a metal weak moments that the real one lacks, so this one's may not be real.", "This is the lowest state found from 37 collinear starts. The list's distances and energies, per Tc, are from rougher runs with fewer k-points, on the structure relaxed from parallel spins. With the two compared states relaxed and with the full k-points, the best other state lies 4.2 meV per Tc higher. The list leaves out further states, from +8.3 up.", "The minority spin has a gap of 1.28 eV, with the Fermi level within 0.05 eV of its upper edge.", "The ground state's bands, in r²SCAN, touch or overlap only slightly, and that functional can close a real gap.", "Spin–orbit coupling takes the ground state's density of states at the Fermi level from 0.20 to 0.24 per eV per atom."]}}